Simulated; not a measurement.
{"series": "Wet etching by water, helped by acetic acid, with 3 further water molecules: Si(NH₂)₃ bound to SiH₃ through a bridge", "what_changes": "the bridge", "about": "These values are gathered from the members' own records, and the series may have further members that aren't given here. A pair of members is compared in the methods that have both. The methods disagree on it if two put it in opposite orders, each by more than any stated margin, and it's otherwise too close to tell if one is within that margin. Signs are counted likewise. A percentage is null where the mean size is within the margin. Agreement between methods doesn't show that they're right.", "quantities": [{"quantity": "the free-energy barrier at 25 °C, in kJ/mol, as the largest rise from the separate reactants, their complex or an intermediate", "methods_and_checks": ["Each cluster is a free molecule, whose name gives the bond that breaks after a dash, or as atoms 1 and 2 of its SMILES, and one step's rate isn't a film's etch rate. The functionals' values are def2-TZVPD single points by PySCF 2.15.1, in SMD water unless another continuum is named, on B3LYP-D4's structures, which a learned potential proposed, and with B3LYP-D4's vibrations. Any CCSD(T) is Psi4 1.11's DLPNO, with MP2's correction to the basis limit and ωB97M-V's solvation. The separate reactants are the cluster alone, and the etchant with its waters, each at 1 mol/L but for water, which is pure. Every method's barrier is along the path whose top is the lowest found by ωB97M-V, though it may start from a minimum beside that path, and every method's highest free energy is on that same path, which needn't be the lowest by the other methods. These calculations missed their check against measurements. ωB97M-V's barriers are 13 kJ/mol (17%) off on average for molecules in water, and order 49 of 53 clearly different pairs rightly, but its differences are about as far off as the measured ones are large. Against films' etch rates it's 27 kJ/mol (30%) off for Si, Ge and their compounds, and 44 (54%) too low for metals' oxides. It orders only 24 of 35 clear pairs of films rightly, and wrongly makes nitride faster than silica in dilute HF, and Ge slower than Si in H₂O₂.", "Water's own path also runs in such a bath, so a barrier above water's doesn't mean that this etchant slows the step."]}, {"quantity": "the path's highest free energy above the separate reactants at 25 °C, in kJ/mol", "methods_and_checks": ["Each cluster is a free molecule, whose name gives the bond that breaks after a dash, or as atoms 1 and 2 of its SMILES, and one step's rate isn't a film's etch rate. The functionals' values are def2-TZVPD single points by PySCF 2.15.1, in SMD water unless another continuum is named, on B3LYP-D4's structures, which a learned potential proposed, and with B3LYP-D4's vibrations. Any CCSD(T) is Psi4 1.11's DLPNO, with MP2's correction to the basis limit and ωB97M-V's solvation. The separate reactants are the cluster alone, and the etchant with its waters, each at 1 mol/L but for water, which is pure. Every method's barrier is along the path whose top is the lowest found by ωB97M-V, though it may start from a minimum beside that path, and every method's highest free energy is on that same path, which needn't be the lowest by the other methods. These calculations missed their check against measurements. ωB97M-V's barriers are 13 kJ/mol (17%) off on average for molecules in water, and order 49 of 53 clearly different pairs rightly, but its differences are about as far off as the measured ones are large. Against films' etch rates it's 27 kJ/mol (30%) off for Si, Ge and their compounds, and 44 (54%) too low for metals' oxides. It orders only 24 of 35 clear pairs of films rightly, and wrongly makes nitride faster than silica in dilute HF, and Ge slower than Si in H₂O₂.", "Water's own path also runs in such a bath, so a barrier above water's doesn't mean that this etchant slows the step."], "members": [{"member": "Si(NH₂)₃–NHSiH₃", "ωB97M-V": 31.6, "PBE0-D3(BJ)": 26.6, "r²SCAN-D4": 25.2, "LC-ωPBE-D3(BJ)": 28.2, "ωB97M-V in C-PCM": 48.5}, {"member": "Si(NH₂)₃–N(SiH₃)₂", "ωB97M-V": 29.2, "PBE0-D3(BJ)": 25.2, "r²SCAN-D4": 21.9, "LC-ωPBE-D3(BJ)": 27.7, "ωB97M-V in C-PCM": 42.5}], "agreement": {"margin": 4.0, "all methods": {"on_each_member's_sign": {"agree": 2, "disagree": 0}, "on_each_pair's_order": {"agree": 0, "disagree": 0, "too_close_to_tell": 1}}, "PBE0-D3(BJ) against ωB97M-V": {"on_each_member's_sign": {"agree": 2, "disagree": 0}, "on_each_pair's_order": {"agree": 0, "disagree": 0, "too_close_to_tell": 1}, "mean_difference": -4.5, "mean_absolute_difference_as_percent_of_the_mean_size": 14.8, "mean_absolute_difference_in_changes_between_members_as_percent_of_their_mean_size": null}, "r²SCAN-D4 against ωB97M-V": {"on_each_member's_sign": {"agree": 2, "disagree": 0}, "on_each_pair's_order": {"agree": 0, "disagree": 0, "too_close_to_tell": 1}, "mean_difference": -6.85, "mean_absolute_difference_as_percent_of_the_mean_size": 22.5, "mean_absolute_difference_in_changes_between_members_as_percent_of_their_mean_size": null}, "LC-ωPBE-D3(BJ) against ωB97M-V": {"on_each_member's_sign": {"agree": 2, "disagree": 0}, "on_each_pair's_order": {"agree": 0, "disagree": 0, "too_close_to_tell": 1}, "mean_difference": -2.45, "mean_absolute_difference_as_percent_of_the_mean_size": 8.1, "mean_absolute_difference_in_changes_between_members_as_percent_of_their_mean_size": null}, "ωB97M-V in C-PCM against ωB97M-V": {"on_each_member's_sign": {"agree": 2, "disagree": 0}, "on_each_pair's_order": {"agree": 0, "disagree": 0, "too_close_to_tell": 1}, "mean_difference": 15.1, "mean_absolute_difference_as_percent_of_the_mean_size": 49.7, "mean_absolute_difference_in_changes_between_members_as_percent_of_their_mean_size": null}}}]}